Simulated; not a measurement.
{"material": "Pm-3m Ti₃AlC(100) on F-43m CdSe(110)", "family": "metals on semiconductors and insulators", "design": {"substrate": "CdSe F-43m", "film": "Ti3AlC", "fit": 1}, "method": "One abrupt interface between two stoichiometric slabs in vacuum, at 0 K, with the film strained to the substrate. Indices are on the axes of each space group's standard setting. Each crystal was relaxed beforehand in r²SCAN+rVV10 in VASP. The learned potential PET-MAD ranked its faces and endings, and with D3 chose the arrangement, and but for magnetic metals and some other magnets set the film's thinning and inner displacements and each slab's far face, which DFT holds as they are. r²SCAN+rVV10 in our DFT code (PAW, 480 eV, dipole correction) relaxed up to 6 Å on each side of the interface, and the same atoms of each slab alone, for up to three pairs of endings. The values are those of the pair with the highest work of separation less the cost of its two cuts, which is the potential's less what the bare slabs gain in DFT. Band edges are those of the unstrained bulk crystals in HSE06, plus any spin–orbit shift from r²SCAN in VASP, lined up by the atoms' potentials in each slab's middle, and followed to the interface along any field there.", "check_against_measurements": {"summary": "The barriers were compared with published measurements on 249 pairs, whatever face was measured and with a pair's two barriers related by its measured gap, and were 0.45 eV off for electrons and 0.53 for holes (root mean square), with the largest misses on wide gaps. Their differences between two substrates under one metal beat predicting none, though for electrons only narrowly without the gaps of over 5 eV, but those between two metals on one substrate didn't: they were 0.44 eV off against 0.38, though 70% of those measured at 0.2 eV or more had the right sign. The works were compared with those of 62 pairs, mostly from liquid drops on ceramics or glass and then raised by 28% (the median by which the solid metals' calculated surface energies exceed their liquids' measured surface tensions), and were 0.76 J/m² too high on average, most of all on nitrides, SiC and diamond, and their differences were worse than predicting none (1.04 against 0.54 J/m²). The dipole is unchecked. Where two metals' barriers were calculated to differ by 0.65 eV or more, the measured difference was typically a third of that, so a ranking of metals is the calculation's, and may not hold in real contacts. The 25 electron barriers that were calculated at 0.6 eV or less, with 1.5 eV or more for holes, were 0.5 eV too low on average. About a fifth of the library was added after this comparison: most of its magnets, ordered alloys and semimetals, every crystal of over 24 atoms, and those with Pr, Nd or a noble gas. Eleven electron barriers with those metals, seven of them Cr's, were then 0.77 eV off, or 0.43 without Cr on BN, which was 2.2 eV too low. Three more were stopped unfinished.", "properties": {"electron barrier": {"bar": "missed, with an error in a change of substrate of 0.63 eV, against a bar of 0.40 and 1.31 for predicting no change", "least_change_taken_as_resolved": "0.65 eV"}, "hole barrier": {"bar": "missed, with an error in a change of substrate of 0.80 eV, against a bar of 0.40 and 1.71 for predicting no change", "least_change_taken_as_resolved": "0.8 eV"}}, "failed": {"a barrier's change between two metals on one substrate": "an error of 0.44 eV, against a bar of 0.40 and 0.38 for predicting no change", "work of separation": "an error in a change of 1.04 J/m², against a bar of 0.45 and 0.54 for predicting no change"}}, "known_limit": "Against measurements of liquid metals on crystals with a gap, this method's works of separation did worse than predicting no change. They are those of ideal, clean faces, and can be many times the measured ones, above all on diamond, SiC and nitrides. Our DFT code often warns that a k-mesh, which is shifted off Γ, lacks the crystal's symmetry. For 107 bulk crystals with that warning, the HSE06 gaps were within 0.1 eV of VASP's. Its effect on the slabs is untested.", "warnings": ["Nothing tests how far the two crystals would react in time, or whether this interface could be grown. Other faces, endings or oxygen contents can give very different values."], "caution": "Some of these results are doubtful; see the notes after them.", "substrate": {"formula": "CdSe", "space_group": "F-43m", "lattice_lengths_A": [6.111, 6.111, 6.111], "face": "(110)", "cells_in_the_ending": 1, "outer_planes_before_relaxing": "CdSe, CdSe at 2.2 Å", "on_the_relaxed_bare_face": "each element's outermost atom lies at a depth of 0.0 Å for Se and 0.7 Å for Cd", "hse06_gap_eV": 1.39, "r2scan_rvv10_gap_without_spin_orbit_coupling_eV": 1.01, "spin_orbit_coupling_included": true, "bare_ionisation_energy_eV": 6.18, "bare_electron_affinity_eV": 4.79}, "film": {"formula": "Ti3AlC", "space_group": "Pm-3m", "lattice_lengths_A": [4.163, 4.163, 4.163], "face": "(100)", "cells_in_the_ending": 1, "outer_planes_before_relaxing": "Ti₂C, TiAl at 2.1 Å", "on_the_relaxed_bare_face": "each element's outermost atom lies at a depth of 0.0 Å for C, 0.3 Å for Ti and 2.2 Å for Al", "note": "The lattice lengths are the unstrained crystal's, and the bare levels the strained film's.", "bare_work_function_eV": 4.4}, "fit": "3 cells of Ti₃AlC(100) on 2 of CdSe(110), with [010] along [1-10], in 52.8 Å² and 89 atoms; the film is strained by +3.8% and −2.1% in the plane and −0.2% along its normal", "values": {"electron_barrier_eV": -0.46, "hole_barrier_eV": 1.85, "work_of_separation_J_per_m2": 1.58, "shortest_distance_across_A": 2.35, "interface_dipole_eV": 0.08}, "standard_errors": {"electron_barrier_eV": 0.46, "hole_barrier_eV": 0.46, "interface_dipole_eV": 0.46}, "definitions": {"electron_barrier_eV": "The substrate's conduction edge less the Fermi level.", "hole_barrier_eV": "The Fermi level less the substrate's valence edge.", "work_of_separation_J_per_m2": "The energy to part the interface into two relaxed slabs, with the film still strained.", "shortest_distance_across_A": "The shortest distance between an atom of the substrate and one of the film.", "interface_dipole_eV": "How far joining raises the film's levels against the substrate's, from where a common vacuum level puts them.", "standard_errors": "Rough allowances for tied endings, a field in a slab, charge in r²SCAN's bands or a semimetal's gap on the k-mesh. They aren't statistical, and leave out the method's own error."}, "search": ["the learned potential PET-MAD, with D3's dispersion, relaxed 32 placings of 2 pairs of endings, and has a work of separation of 1.94 J/m² for this one", "CdSe ends, before relaxing and in one cell of its face, in CdSe, CdSe at 2.2 Å", "Ti₃AlC ends, before relaxing and in one cell of its face, in Ti₂C, TiAl at 2.1 Å"], "other_endings": ["in the same DFT with Ti₃AlC ending in TiAl, Ti₂C at 2.1 Å, which ranks 0.13 J/m² behind: electron barrier −0.24 eV, hole barrier 1.63 eV, dipole −0.84 eV and work of separation 1.45 J/m², with a bare work function of 3.71 eV for Ti₃AlC and Ti–Se nearest across (its joined cell's furthest atom, of Cd, moved 0.88 Å; less sure, for charge in r²SCAN's own bands and a negative barrier)"], "bonding": "shortest distance across 2.35 Å (C–Cd, the film's atom first); contacts within 1.17 times their covalent radii and 0.7 Å of both atoms' shortest: C–Cd 1.9 per nm² at 2.35 Å, Ti–Se 15.1 per nm² at 2.56–2.90 Å, Ti–Cd 9.5 per nm² at 2.84–3.12 Å", "structure": {"cell_A": [[4.321, 0.0, 0.0], [0.0, 12.222, 0.0], [0.0, 0.0, 48.0]], "symbols": "Cd Se Cd Se Cd Se Cd Se Cd Se Cd Se Cd Se Cd Se Cd Se Cd Se Cd Se Cd Se Cd Se Cd Se Cd Se Cd Se Cd Se Cd Se Cd Se Cd Se Cd Se Cd Se Ti Al Ti Ti C Ti Al Ti Ti C Ti Al Ti Ti C Ti Al Ti Ti C Ti Al Ti Ti C Ti Al Ti Ti C Ti Al Ti Ti C Ti Al Ti Ti C Ti Al Ti Ti C", "substrate_atoms": 44, "positions_from_the_learned_potential_A": [[0.0, 0.48, 7.66], [2.17, 1.69, 6.93], [2.17, 3.07, 9.15], [0.0, 4.6, 9.32], [0.01, 0.04, 11.48], [2.16, 1.57, 11.39], [2.16, 3.06, 13.58], [0.0, 4.58, 13.58], [0.0, 0.0, 15.74], [2.16, 1.53, 15.74], [2.16, 3.06, 17.9], [0.0, 4.58, 17.9], [0.0, 0.0, 20.06], [2.16, 1.53, 20.06], [2.16, 3.06, 22.23], [0.0, 4.58, 22.23], [4.32, 0.18, 24.17], [2.16, 1.63, 24.46], [2.15, 3.06, 26.63], [4.31, 4.7, 26.82], [4.29, 11.64, 28.46], [2.14, 1.48, 28.96], [0.0, 6.59, 7.66], [2.17, 7.8, 6.93], [2.17, 9.18, 9.15], [0.0, 10.71, 9.32], [0.01, 6.15, 11.48], [2.16, 7.68, 11.39], [2.16, 9.17, 13.58], [0.0, 10.69, 13.58], [0.0, 6.11, 15.74], [2.16, 7.64, 15.74], [2.16, 9.17, 17.9], [0.0, 10.69, 17.9], [0.0, 6.11, 20.06], [2.16, 7.64, 20.06], [2.16, 9.17, 22.23], [0.0, 10.69, 22.23], [4.31, 5.98, 24.45], [2.15, 7.53, 24.39], [2.15, 9.15, 26.4], [4.31, 10.68, 26.17], [2.15, 5.42, 28.76], [2.14, 9.28, 29.14], [4.31, 11.48, 41.07], [2.15, 1.29, 40.98], [2.15, 11.47, 39.04], [4.31, 1.29, 39.07], [4.31, 11.47, 39.07], [4.31, 11.48, 37.0], [2.15, 1.29, 36.99], [2.14, 11.48, 34.94], [4.31, 1.28, 34.98], [4.3, 11.48, 34.92], [4.31, 11.49, 32.87], [2.14, 1.28, 32.84], [2.14, 11.48, 30.78], [4.3, 1.33, 30.7], [4.3, 11.49, 30.73], [4.31, 7.4, 41.07], [2.15, 9.44, 40.98], [2.15, 7.4, 39.04], [4.31, 9.44, 39.07], [4.31, 7.4, 39.07], [4.31, 7.4, 37.0], [2.15, 9.44, 36.99], [2.14, 7.42, 34.95], [4.31, 9.45, 34.97], [4.3, 7.41, 34.95], [4.31, 7.48, 32.92], [2.14, 9.47, 32.86], [2.15, 7.38, 30.9], [4.31, 9.42, 30.72], [4.31, 7.37, 30.82], [4.31, 3.33, 41.07], [2.15, 5.36, 40.98], [2.15, 3.33, 39.04], [4.31, 5.36, 39.07], [4.31, 3.32, 39.07], [4.31, 3.33, 37.0], [2.15, 5.37, 36.99], [2.14, 3.3, 34.95], [4.31, 5.36, 34.92], [4.3, 3.32, 34.94], [4.31, 3.24, 32.91], [2.14, 5.36, 32.92], [2.14, 3.31, 30.89], [4.31, 5.37, 30.98], [4.3, 3.37, 30.79]], "relaxed_positions_A": [[0.0, 0.48, 7.66], [2.17, 1.69, 6.93], [2.17, 3.07, 9.15], [0.0, 4.6, 9.32], [0.01, 0.04, 11.48], [2.16, 1.57, 11.39], [2.16, 3.06, 13.58], [0.0, 4.58, 13.58], [0.0, 0.0, 15.74], [2.16, 1.53, 15.74], [2.16, 3.06, 17.9], [0.0, 4.58, 17.9], [0.0, 0.0, 20.06], [2.16, 1.53, 20.06], [2.16, 3.06, 22.23], [0.0, 4.58, 22.23], [4.32, 0.19, 24.2], [2.16, 1.65, 24.45], [2.15, 3.1, 26.65], [4.31, 4.71, 26.86], [4.31, 11.68, 28.46], [2.14, 1.47, 28.9], [0.0, 6.59, 7.66], [2.17, 7.8, 6.93], [2.17, 9.18, 9.15], [0.0, 10.71, 9.32], [0.01, 6.15, 11.48], [2.16, 7.68, 11.39], [2.16, 9.17, 13.58], [0.0, 10.69, 13.58], [0.0, 6.11, 15.74], [2.16, 7.64, 15.74], [2.16, 9.17, 17.9], [0.0, 10.69, 17.9], [0.0, 6.11, 20.06], [2.16, 7.64, 20.06], [2.16, 9.17, 22.23], [0.0, 10.69, 22.23], [4.32, 5.95, 24.51], [2.15, 7.51, 24.34], [2.15, 9.12, 26.37], [4.31, 10.67, 26.15], [2.14, 5.44, 28.86], [2.14, 9.26, 29.06], [4.3, 11.45, 41.16], [2.15, 1.27, 41.07], [2.14, 11.45, 39.12], [4.31, 1.27, 39.16], [4.3, 11.45, 39.16], [4.3, 11.45, 37.09], [2.14, 1.27, 37.08], [2.14, 11.46, 35.05], [4.3, 1.26, 35.06], [4.3, 11.45, 35.0], [4.3, 11.46, 32.91], [2.14, 1.23, 32.92], [2.14, 11.44, 30.73], [4.3, 1.32, 30.66], [4.3, 11.47, 30.81], [4.3, 7.38, 41.16], [2.15, 9.42, 41.07], [2.14, 7.38, 39.12], [4.31, 9.41, 39.16], [4.3, 7.38, 39.16], [4.3, 7.38, 37.09], [2.14, 9.42, 37.08], [2.14, 7.42, 35.02], [4.3, 9.43, 35.07], [4.3, 7.38, 35.02], [4.3, 7.54, 32.96], [2.14, 9.46, 32.93], [2.14, 7.45, 30.88], [4.3, 9.39, 30.68], [4.3, 7.36, 30.87], [4.3, 3.31, 41.16], [2.15, 5.34, 41.07], [2.14, 3.3, 39.12], [4.31, 5.34, 39.16], [4.3, 3.3, 39.16], [4.3, 3.31, 37.09], [2.14, 5.34, 37.08], [2.14, 3.27, 35.01], [4.3, 5.34, 34.9], [4.3, 3.3, 35.0], [4.3, 3.12, 32.93], [2.14, 5.33, 32.96], [2.14, 3.18, 30.85], [4.3, 5.34, 31.12], [4.3, 3.36, 30.81]], "largest_force_eV_per_A": 0.05}, "notes_on_the_results": {"warnings": ["The Fermi level has reached r²SCAN's own conduction band, whose carriers hold it back, so the barriers are less sure. The edges are read just behind the relaxed atoms.", "A negative barrier's size isn't reliable, since the edges were corrected after the charge had settled, and the k-mesh misses the band's extremum. It means that there is little or no barrier, and that the other is about the gap.", "The joined cell has rearranged, moving an atom of Cd in CdSe by 2.3 Å, and another search could end elsewhere."]}, "run_times": ["structure search with the learned potential PET-MAD and D3 (89 atoms): 145 s on 16 vCPUs (AMD EPYC).", "r²SCAN+rVV10 potentials and edges of a bulk crystal in our DFT code (2 atoms): 6 s on 16 vCPUs (Intel Xeon).", "HSE06 band edges of a bulk crystal in our DFT code (2 atoms): 11 s on 16 vCPUs (Intel Xeon).", "r²SCAN+rVV10 relaxation of a slab in our DFT code, 5 runs (44 to 89 atoms): 56 to 1,061 s each on 16 vCPUs (Intel Xeon).", "r²SCAN+rVV10 single point of a slab in our DFT code, 5 runs (44 to 89 atoms): 65 to 726 s each on 16 vCPUs (Intel Xeon)."]}